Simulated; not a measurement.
{"material": "Fm-3m NiSi₂(111) on Fm-3m CeO₂(111)", "family": "metals on semiconductors and insulators", "design": {"substrate": "CeO2", "film": "NiSi2", "fit": 1}, "method": "One abrupt interface between two stoichiometric slabs in vacuum, at 0 K, with the film strained to the substrate. Indices are on the axes of each space group's standard setting. Each crystal was relaxed beforehand in r²SCAN+rVV10 in VASP. The learned potential PET-MAD ranked its faces and endings, and with D3 chose the arrangement, and but for magnetic metals and some other magnets set the film's thinning and inner displacements and each slab's far face, which DFT holds as they are. r²SCAN+rVV10 in our DFT code (PAW, 480 eV, dipole correction) relaxed up to 6 Å on each side of the interface, and the same atoms of each slab alone, for up to three pairs of endings. The values are those of the pair with the highest work of separation less the cost of its two cuts, which is the potential's less what the bare slabs gain in DFT. Band edges are those of the unstrained bulk crystals in HSE06, plus any spin–orbit shift from r²SCAN in VASP, lined up by the atoms' potentials in each slab's middle, and followed to the interface along any field there.", "check_against_measurements": {"summary": "The barriers were compared with published measurements on 249 pairs, whatever face was measured and with a pair's two barriers related by its measured gap, and were 0.45 eV off for electrons and 0.53 for holes (root mean square), with the largest misses on wide gaps. Their differences between two substrates under one metal beat predicting none, though for electrons only narrowly without the gaps of over 5 eV, but those between two metals on one substrate didn't: they were 0.44 eV off against 0.38, though 70% of those measured at 0.2 eV or more had the right sign. The works were compared with those of 62 pairs, mostly from liquid drops on ceramics or glass and then raised by 28% (the median by which the solid metals' calculated surface energies exceed their liquids' measured surface tensions), and were 0.76 J/m² too high on average, most of all on nitrides, SiC and diamond, and their differences were worse than predicting none (1.04 against 0.54 J/m²). The dipole is unchecked. Where two metals' barriers were calculated to differ by 0.65 eV or more, the measured difference was typically a third of that, so a ranking of metals is the calculation's, and may not hold in real contacts. The 25 electron barriers that were calculated at 0.6 eV or less, with 1.5 eV or more for holes, were 0.5 eV too low on average. About a fifth of the library was added after this comparison: most of its magnets, ordered alloys and semimetals, every crystal of over 24 atoms, and those with Pr, Nd or a noble gas. Eleven electron barriers with those metals, seven of them Cr's, were then 0.77 eV off, or 0.43 without Cr on BN, which was 2.2 eV too low. Three more were stopped unfinished.", "properties": {"electron barrier": {"bar": "missed, with an error in a change of substrate of 0.63 eV, against a bar of 0.40 and 1.31 for predicting no change", "least_change_taken_as_resolved": "0.65 eV"}, "hole barrier": {"bar": "missed, with an error in a change of substrate of 0.80 eV, against a bar of 0.40 and 1.71 for predicting no change", "least_change_taken_as_resolved": "0.8 eV"}}, "failed": {"a barrier's change between two metals on one substrate": "an error of 0.44 eV, against a bar of 0.40 and 0.38 for predicting no change", "work of separation": "an error in a change of 1.04 J/m², against a bar of 0.45 and 0.54 for predicting no change"}}, "known_limit": "Against measurements of liquid metals on crystals with a gap, this method's works of separation did worse than predicting no change. They are those of ideal, clean faces, and can be many times the measured ones, above all on diamond, SiC and nitrides.", "warnings": ["Nothing tests how far the two crystals would react in time, or whether this interface could be grown. Other faces, endings or oxygen contents can give very different values."], "caution": "Some of these results are doubtful; see the notes after them.", "substrate": {"formula": "CeO2", "space_group": "Fm-3m", "lattice_lengths_A": [5.422, 5.422, 5.422], "face": "(111)", "cells_in_the_ending": 1, "outer_planes_before_relaxing": "O, Ce at 0.8 Å, O at 1.6 Å", "on_the_relaxed_bare_face": "each element's outermost atom lies at a depth of 0.0 Å for O and 0.8 Å for Ce", "hse06_gap_eV": 3.48, "r2scan_rvv10_gap_without_spin_orbit_coupling_eV": 2.23, "spin_orbit_coupling_included": true, "bare_ionisation_energy_eV": 7.21, "bare_electron_affinity_eV": 3.73}, "film": {"formula": "NiSi2", "space_group": "Fm-3m", "lattice_lengths_A": [5.375, 5.375, 5.375], "face": "(111)", "cells_in_the_ending": 1, "outer_planes_before_relaxing": "Si, Ni at 0.8 Å, Si at 1.6 Å", "on_the_relaxed_bare_face": "each element's outermost atom lies at a depth of 0.0 Å for Si and 0.7 Å for Ni", "note": "The lattice lengths are the unstrained crystal's, and the bare levels the strained film's.", "bare_work_function_eV": 4.7}, "fit": "1 cell of NiSi₂(111) on 1 of CeO₂(111), with [1-10] along [10-1], in 12.7 Å² and 30 atoms; the film is strained by +0.9% and +0.9% in the plane and −0.4% along its normal", "values": {"electron_barrier_eV": 0.73, "hole_barrier_eV": 2.75, "work_of_separation_J_per_m2": 2.66, "shortest_distance_across_A": 1.67, "interface_dipole_eV": 0.24}, "standard_errors": {"electron_barrier_eV": 0.2, "hole_barrier_eV": 0.2, "interface_dipole_eV": 0.2}, "definitions": {"electron_barrier_eV": "The substrate's conduction edge less the Fermi level.", "hole_barrier_eV": "The Fermi level less the substrate's valence edge.", "work_of_separation_J_per_m2": "The energy to part the interface into two relaxed slabs, with the film still strained.", "shortest_distance_across_A": "The shortest distance between an atom of the substrate and one of the film.", "interface_dipole_eV": "How far joining raises the film's levels against the substrate's, from where a common vacuum level puts them.", "standard_errors": "Rough allowances for tied endings, a field in a slab, charge in r²SCAN's bands or a semimetal's gap on the k-mesh. They aren't statistical, and leave out the method's own error."}, "search": ["the learned potential PET-MAD, with D3's dispersion, relaxed 32 placings, and has a work of separation of 3.08 J/m² for this one", "CeO₂ ends, before relaxing and in one cell of its face, in O, Ce at 0.8 Å, O at 1.6 Å", "NiSi₂ ends, before relaxing and in one cell of its face, in Si, Ni at 0.8 Å, Si at 1.6 Å"], "other_endings": [], "bonding": "shortest distance across 1.67 Å (Si–O, the film's atom first); contacts within 1.17 times their covalent radii and 0.7 Å of both atoms' shortest: Si–O 7.9 per nm² at 1.67 Å, Ni–Ce 7.9 per nm² at 3.51 Å", "structure": {"cell_A": [[3.834, 0.0, 0.0], [-1.917, 3.32, 0.0], [0.0, 0.0, 43.2]], "symbols": "O Ce O O Ce O O Ce O O Ce O O Ce O O Ce O Si Ni Si Si Ni Si Si Ni Si Si Ni Si", "substrate_atoms": 18, "positions_from_the_learned_potential_A": [[0.0, 0.0, 6.74], [1.92, 1.11, 7.5], [0.0, 2.21, 8.3], [1.92, 1.11, 9.82], [-0.0, 2.22, 10.61], [1.92, 3.32, 11.39], [0.0, 2.21, 12.95], [0.0, 0.0, 13.73], [1.92, 1.11, 14.51], [0.0, 0.0, 16.08], [1.92, 1.11, 16.86], [0.0, 2.21, 17.64], [1.92, 1.11, 19.26], [-0.0, 2.21, 19.96], [1.92, 3.32, 20.86], [-0.0, 2.21, 22.44], [3.83, 0.0, 23.08], [1.92, 1.11, 24.14], [0.01, 2.2, 36.46], [-1.91, 3.31, 35.71], [1.93, 1.1, 35.0], [-1.91, 3.31, 33.42], [1.93, 1.09, 32.64], [0.01, 2.2, 31.91], [1.92, 1.09, 30.33], [0.01, 2.2, 29.6], [-1.91, 3.31, 28.85], [0.0, 2.2, 27.24], [1.92, 3.31, 26.59], [1.92, 1.1, 25.81]], "relaxed_positions_A": [[0.0, 0.0, 6.74], [1.92, 1.11, 7.5], [0.0, 2.21, 8.3], [1.92, 1.11, 9.82], [-0.0, 2.22, 10.61], [1.92, 3.32, 11.39], [0.0, 2.21, 12.95], [0.0, 0.0, 13.73], [1.92, 1.11, 14.51], [0.0, 0.0, 16.08], [1.92, 1.11, 16.86], [0.0, 2.21, 17.64], [1.92, 1.11, 19.24], [-0.0, 2.21, 19.97], [1.92, 3.32, 20.86], [-0.0, 2.21, 22.46], [3.83, -0.0, 23.09], [1.91, 1.11, 24.13], [0.05, 2.18, 36.48], [-1.87, 3.29, 35.73], [1.96, 1.08, 35.02], [-1.87, 3.29, 33.44], [1.96, 1.07, 32.66], [0.05, 2.18, 31.92], [1.93, 1.09, 30.34], [0.01, 2.2, 29.62], [-1.9, 3.31, 28.85], [-0.01, 2.22, 27.21], [1.91, 3.32, 26.6], [1.91, 1.11, 25.81]], "largest_force_eV_per_A": 0.014}, "notes_on_the_results": {"warnings": ["The Fermi level has reached r²SCAN's own conduction band, whose carriers hold it back, so the barriers are less sure. The edges are read just behind the relaxed atoms."]}, "run_times": ["structure search with the learned potential PET-MAD and D3 (30 atoms): 100 s on 16 vCPUs (AMD EPYC).", "r²SCAN+rVV10 potentials and edges of a bulk crystal in our DFT code (3 atoms): 14 s on 16 vCPUs (AMD EPYC).", "HSE06 band edges of a bulk crystal in our DFT code (3 atoms): 74 s on 16 vCPUs (AMD EPYC).", "r²SCAN+rVV10 relaxation of a slab in our DFT code, 2 runs (18 to 30 atoms): 96 to 783 s each on 16 vCPUs (AMD EPYC).", "r²SCAN+rVV10 single point of a slab in our DFT code, 2 runs (18 to 30 atoms): 44 to 968 s each on 16 vCPUs (AMD EPYC).", "r²SCAN+rVV10 relaxation of a slab in our DFT code (12 atoms): 27 s on 16 vCPUs (AMD EPYC).", "r²SCAN+rVV10 single point of a slab in our DFT code (12 atoms): 8 s on 16 vCPUs (AMD EPYC)."]}